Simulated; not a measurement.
{"property": "nucleation of a metal on a surface: a small cluster, flat against heaped", "metal": "Al", "atoms": 4, "substrate": "4H-SiC(0001), with one H on each top Si atom", "series": ["Al clusters on 4H-SiC(0001), with one H on each top Si atom, by the number of atoms", "Clusters of 4 atoms on 4H-SiC(0001), with one H on each top Si atom, by the metal", "Clusters of 4 Al atoms, by the substrate"], "slab": "The slab was cut from the bulk crystal, with 4 bilayers and an H-capped back. The lowest bilayer and its H are held. Its cell has 120 atoms. It ends on a hexagonally stacked bilayer, which is one of this polytype's two sorts of terrace.", "method": "Plane-wave PAW DFT, with a dipole correction, a 2×2 k-mesh and 0.03 eV of Gaussian smearing, from which the energies are extrapolated to none. r²SCAN+rVV10 (cutoff 510 eV) chose the structures. PBEsol (510 eV) and rev-vdW-DF2 (510 eV) relaxed those again wherever they give a value, with no wider search. All are on r²SCAN+rVV10's lattice. HSE06+D3(BJ) (510 eV) gives single points on r²SCAN+rVV10's structures. In the DFT code each final energy had a search for lower electronic states with collinear spins, which doesn't try every magnetic order. There is no spin–orbit, zero-point or thermal term, and no vibrations were calculated. The free atom is in each method's lowest state, which needn't be the real atom's.", "search": "The learned potentials PET-MAD-S v1.6.0 and PET-OMat-S v1.0.0 (with D3) and a third one relaxed 450 random, grown and altered starts, and any that split or came within 4.3 Å of its periodic image was dropped. r²SCAN+rVV10 at 450 eV on a 1×1 k-mesh shifted off Γ began to relax 19 of their low structures, and went on with 8, of which 4 had the full settings. A potential also chose some of the relaxations' steps, but every structure here ends on DFT's own forces (at most 0.06 eV/Å, or 0.08 in the other relaxed methods). In PBEsol the lone adatom is a lower one, at another site or spin than the one that is printed, from a separate search for its diffusion in the same cell. The clusters had no such search, so that is left out of the agreement on the binding's sign.", "definitions": "A cluster is heaped if an atom sits on top of others, or stands over 1.2 Å above one and clearly further from the slab, so an upright one counts. Any other is called flat, and can be tilted, puckered or even three-dimensional. Either may be a saddle. One under which a bond of the slab has parted counts apart, as reacted. Reactions, alloying and defects weren't searched for. But for their difference, the energies are of the lower of flat and heaped, and a positive binding is a gain.", "known_errors": "This method missed our own marks against measurements. In r²SCAN+rVV10, dimers' binding on metals had a median error of 47% (0.09 eV; always guessing the measured median gives 34%), too strong in 6 of 14, with the right sign in 10 of 11 changes over 0.1 eV. Lone atoms' binding, nearly all on metals, had a median error of 26% (0.53 eV; always guessing the measured median gives 15%), too strong in 21 of 26, with the right sign in 48 of 62 changes over 0.1 eV. Whether the flat cluster of six is the lower gave the observed wetting in 50 of 59 pairs, and wrongly said 'wets' in 9 and 'does not wet' in 0, while guessing that metals alone are wetted gets 50. No nitride, silica or passivated face was among these. A search of twice the effort from another seed, on 25 random pairs of this sort, ended over 0.1 eV lower for 8 of 129 structures and as much higher for 1 (by at most 1.2 eV, or 11% of that one's binding against free atoms). It found 6 forms that the first hadn't, and missed 3. With a denser mesh (and a metal one layer thicker) or a wider sheet, the binding per atom of 12 clusters of four against free atoms moved by at most 0.09 eV (2%). Heaped less flat moved by at most 0.11 eV (10% of its mean size), but for one case whose new search missed the lowest heap, by 2.0 eV.", "doubts": ["Some of these results are doubtful; see the notes after them."], "energies_eV": {"heaped less flat, for the whole cluster (positive if flat is lower)": {"r²SCAN+rVV10": 0.12, "PBEsol": 0.41, "rev-vdW-DF2": 0.38, "HSE06+D3(BJ)": 0.64}, "binding per atom, against lone adatoms": {"r²SCAN+rVV10": 1.45, "PBEsol": 1.3, "rev-vdW-DF2": 1.28, "HSE06+D3(BJ)": 1.3}, "binding of the last atom, against a lone adatom": {"r²SCAN+rVV10": 2.25, "PBEsol": 2.35, "rev-vdW-DF2": 2.21}, "energy per atom over the bulk metal": {"r²SCAN+rVV10": 1.98, "PBEsol": 1.89, "rev-vdW-DF2": 1.66}, "binding per atom, against free atoms": {"r²SCAN+rVV10": 1.75, "PBEsol": 1.92, "rev-vdW-DF2": 1.68, "HSE06+D3(BJ)": 1.85}, "binding against two clusters, of 2 and 2 atoms": {"r²SCAN+rVV10": 2.65, "PBEsol": 3.0, "rev-vdW-DF2": 2.55, "HSE06+D3(BJ)": 2.39}}, "agreement_on_the_sign": {"heaped less flat, for the whole cluster (positive if flat is lower)": "all 4 methods agree", "binding per atom, against lone adatoms": "all 3 methods agree"}, "structures_in_r²SCAN+rVV10": {"surface_cell_ang": [[10.65, 0.0], [-5.33, 9.22]], "flat": {"shape": "planar", "raised_atoms": 0, "distances_between_neighbours_ang": [2.62, 2.62, 2.66, 2.66], "each_atom's_nearest_in_the_slab_ang": ["H 2.03", "H 2.38", "H 2.03", "H 1.99"], "heights_over_the_clean_slab's_highest_atom_but_H_ang": [3.42, 3.47, 3.43, 3.49], "largest_move_of_a_slab_atom_but_H_ang": 0.02, "bader_charge_e": 0.49, "atoms'_Hirshfeld_moments_muB": [0.0, 0.0, 0.0, 0.0], "moment_of_the_cell_muB": 0.0, "highest_filled_and_lowest_empty_level_on_the_mesh_from_the_vacuum_eV": [-4.46, -3.96], "binding_within_the_cluster_lifted_off_and_frozen_eV": 6.33, "binding_of_that_frozen_cluster_to_the_slab_eV": 0.68, "distance_to_its_periodic_image_ang": 6.9, "atoms_from_its_middle_ang": ["Al -1.60 -0.90 -0.03", "Al -0.93 1.63 0.02", "Al 1.59 0.93 -0.02", "Al 0.95 -1.65 0.04"], "nearest_slab_atoms_ang": ["H 1.06 -1.81 -1.95", "H -1.63 -0.21 -1.94", "H 1.02 1.31 -1.94", "H -1.61 2.80 -1.95", "H -1.62 -3.36 -1.95", "H 3.73 -0.27 -1.95"]}, "heaped": {"shape": "planar", "raised_atoms": 3, "distances_between_neighbours_ang": [2.51, 2.52, 2.53, 2.54, 2.75], "each_atom's_nearest_in_the_slab_ang": ["H 1.94", "H 4.69", "H 3.62", "H 3.61"], "heights_over_the_clean_slab's_highest_atom_but_H_ang": [3.42, 6.17, 4.77, 4.78], "largest_move_of_a_slab_atom_but_H_ang": 0.06, "bader_charge_e": 0.15, "atoms'_Hirshfeld_moments_muB": [0.0, 0.0, 0.1, -0.1], "moment_of_the_cell_muB": 0.0, "highest_filled_and_lowest_empty_level_on_the_mesh_from_the_vacuum_eV": [-4.53, -3.88], "binding_within_the_cluster_lifted_off_and_frozen_eV": 6.52, "binding_of_that_frozen_cluster_to_the_slab_eV": 0.38, "distance_to_its_periodic_image_ang": 6.4, "atoms_from_its_middle_ang": ["Al -0.01 0.11 -1.36", "Al 0.01 -0.10 1.38", "Al 2.12 0.00 -0.02", "Al -2.12 -0.02 0.00"], "nearest_slab_atoms_ang": ["H 0.03 0.13 -3.30"]}}, "states_in_HSE06+D3(BJ)": {"flat": {"moment_of_the_cell_muB": 0.0, "highest_filled_and_lowest_empty_level_on_the_mesh_from_the_vacuum_eV": [-4.52, -3.75]}, "heaped": {"moment_of_the_cell_muB": 0.0, "highest_filled_and_lowest_empty_level_on_the_mesh_from_the_vacuum_eV": [-4.58, -3.7]}, "clean slab": {"band_edges_from_the_vacuum_on_a_3x3_mesh_through_Gamma_eV": [-6.5, -3.08]}, "D3's_part_of_heaped_less_flat_which_can_jump_with_coordination_eV": 0.61}, "lone_adatom": {"binding_against_the_free_atom_eV": {"r²SCAN+rVV10": 0.3, "PBEsol": 0.62, "rev-vdW-DF2": 0.4, "HSE06+D3(BJ)": 0.55}, "in_r²SCAN+rVV10": {"each_atom's_nearest_in_the_slab_ang": ["H 2.26, H 2.34"], "heights_over_the_clean_slab's_highest_atom_but_H_ang": [3.25], "largest_move_of_a_slab_atom_but_H_ang": 0.03, "bader_charge_e": 0.25, "atoms'_Hirshfeld_moments_muB": [0.6], "moment_of_the_cell_muB": 0.9, "work_function_eV": 3.28}}, "free_atom's_unpaired_electrons": {"r²SCAN+rVV10": 1.0, "PBEsol": 1.0, "rev-vdW-DF2": 1.0, "HSE06+D3(BJ)": 1.0}, "bulk_metal_cohesive_energy_eV": {"r²SCAN+rVV10": 3.74, "PBEsol": 3.81, "rev-vdW-DF2": 3.35}, "clean_slab_in_r²SCAN+rVV10": {"band_edges_from_the_vacuum_on_a_3x3_mesh_through_Gamma_eV": [-6.13, -3.29]}, "other_runs": "Those of the lone adatom, the clean slab and the other references are in this pair's record of two atoms, and each smaller cluster's in its own.", "notes_on_the_results": {"doubts": ["The lone adatom is only metastable. A separate search found one that stretches or opens a bond of the surface, and is more strongly bound by 0.71 eV in r²SCAN+rVV10 (70% of its binding), 0.38 eV in PBEsol (38% of its binding) and 0.47 eV in rev-vdW-DF2 (54% of its binding).", "With 4 Al a learned potential gave a lower structure that came too near its periodic image, such as an endless chain, so a larger cell may hold a lower and longer shape.", "The program questioned the state or energy of the flat cluster in HSE06+D3(BJ) (dispersion_reference_change)."]}, "run_times": ["relaxations with a learned potential, and not DFT, 5 runs (124 atoms): 1 to 8 s each on one shared H100.", "search for a cluster's structures on the learned potential PET-MAD-S v1.6.0 (124 atoms): 532 s on 8 vCPUs (AMD EPYC).", "search for a cluster's structures on the learned potential PET-OMat-S v1.0.0 (124 atoms): 448 s on 8 vCPUs (AMD EPYC).", "r²SCAN+rVV10 points of a first look at a cluster, in the DFT code, 10 runs (124 atoms): 78 to 272 s each on 8 vCPUs (AMD EPYC, AMD EPYC 9755, Intel Xeon).", "r²SCAN+rVV10 points of a first look at a cluster (first steps chosen on PET-MAD-S v1.6.0, corrected to them), in the DFT code, 4 runs (124 atoms): 127 to 289 s each on 8 vCPUs (AMD EPYC, AMD EPYC 9755).", "r²SCAN+rVV10 points of a first look at a cluster (first steps chosen on PET-OMat-S v1.0.0, corrected to them), in the DFT code, 5 runs (124 atoms): 123 to 306 s each on 8 vCPUs (AMD EPYC, AMD EPYC 9755, Intel Xeon).", "r²SCAN+rVV10 points that relax a cluster (first steps chosen on PET-MAD-S v1.6.0, corrected to them), in the DFT code, 3 runs (124 atoms): 100 to 1,361 s each on 8 vCPUs (AMD EPYC, Intel Xeon).", "r²SCAN+rVV10 points that relax a cluster, in the DFT code, 4 runs (124 atoms): 97 to 397 s each on 8 vCPUs (Intel Xeon).", "r²SCAN+rVV10 points that relax a cluster (first steps chosen on PET-OMat-S v1.0.0, corrected to them), in the DFT code (124 atoms): 78 s on 8 vCPUs (AMD EPYC).", "r²SCAN+rVV10 points that relax a cluster, with the search for lower states, in the DFT code, 2 runs (124 atoms): 203 to 4,483 s each on 16 vCPUs (AMD EPYC, Intel Xeon).", "r²SCAN+rVV10 points that relax a cluster, with the search for lower states (first steps chosen on PET-MAD-S v1.6.0, corrected to them), in the DFT code, 2 runs (124 atoms): 307 to 309 s each on 16 vCPUs (AMD EPYC).", "PBEsol points that relax a cluster, with the search for lower states (first steps chosen on PET-MAD-S v1.6.0, corrected to them), in the DFT code, 2 runs (124 atoms): 195 to 243 s each on 16 vCPUs (AMD EPYC).", "rev-vdW-DF2 points that relax a cluster, with the search for lower states (first steps chosen on PET-MAD-S v1.6.0, corrected to them), in the DFT code, 2 runs (124 atoms): 176 to 290 s each on 16 vCPUs (AMD EPYC).", "HSE06+D3(BJ) single point of a cluster on its slab, with the search for lower states, in the DFT code, 2 runs (124 atoms): 704 to 832 s each on 32 vCPUs (AMD EPYC).", "r²SCAN+rVV10 single points of a cluster lifted off its slab, with the search for lower states, in the DFT code, 2 runs (4 atoms): 142 to 260 s each on 8 vCPUs (Intel Xeon)."]}